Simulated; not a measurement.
{"formula": "K2SiS4", "space_group": "C2/m", "property": "orbital make-up of the electronic states", "method": {"name": "r²SCAN+rVV10, with Löwdin's projections of the states", "program": "our DFT code", "known_error": "In our tests on 61 crystals, our DFT code and VASP agreed within 0.05 eV on a centre and 1 point on a share nine times in ten, but another choice of orbitals often changes a share by 10 to 60% of itself, and typically moves a centre by 0.1 eV, or by 0.3 for an early metal's d and 0.7 for a metal's p."}, "notes": ["Our DFT code projects the states on free atoms' orbitals, made orthogonal by Löwdin's method, and our own script averages over energy, so counts and shares are approximate.", "A shell's centre is the mean energy of the middle 80% of its filled states, over all its element's atoms, and its marks are the means around their 10% and 90% points. Its count includes its share of the bonds, so a formally empty shell has one too.", "Energies are from the valence-band top, and states are counted down to −17 eV. A shell may have gaps between its marks, so its centre is a mean and needn't be a level. Weight in a distant band can pull a mark far out, and the centre too.", "The shares of the highest filled and the lowest empty state are means over any states that are degenerate with them. Those within 0.3 eV can differ, since a flatter band nearby can outweigh that state.", "The rest of the states lies in shells that aren't named, such as most elements' outer s, or in no orbital, as between the atoms. Most metals' empty p shells aren't projected on, so their neighbours' counts and shares take in part of that weight.", "The remaining notes are on the crystal's structure and ground state.", "The gap in r²SCAN+rVV10 is typically 20 to 30% too narrow, by our tests."], "structure": {"cell": {"a": 13.649, "b": 6.936, "c": 9.084, "beta": 122.44}, "sites": [["K", "4i", 0.089, 0, 0.3506], ["K", "4i", 0.3413, 0, 0.2079], ["Si", "4i", 0.3383, 0, 0.7856], ["S", "4i", 0.1749, 0, 0.7475], ["S", "4i", 0.3741, 0, 0.5928], ["S", "8j", 0.0879, 0.2522, 0.0401]], "relaxed_in": "r²SCAN+rVV10", "starting_structure": "a guess, made by putting other elements into another crystal's structure, and relaxing or resizing it with learned potentials"}, "values": {"filled_shells": {"K 3p": {"electrons_per_atom": 6.0, "centre_eV": -12.88, "lower_mark_eV": -13.0, "upper_mark_eV": -12.6}, "Si 3p": {"electrons_per_atom": 2.2, "centre_eV": null, "lower_mark_eV": null, "upper_mark_eV": -2.1}, "S 3p": {"electrons_per_atom": 4.7, "centre_eV": -2.2, "lower_mark_eV": -5.9, "upper_mark_eV": -0.5}}, "shares_within_0.3_eV_of_the_valence_band_top_percent": {"S 3p": 96, "Si 3p": 1, "the rest": 3}, "shares_within_0.3_eV_of_the_conduction_band_bottom_percent": {"S 3p": 71, "Si 3p": 4, "the rest": 25}, "shares_of_the_highest_filled_state_percent": {"S 3p": 99, "the rest": 1}, "shares_of_the_lowest_empty_state_percent": {"S 3p": 65, "Si 3p": 4, "the rest": 31}}, "ground_state": {"method": "r²SCAN+rVV10", "program": "our DFT code", "energy_above_hull_meV_per_atom": 2, "magnetic_order": "none"}, "notes_on_the_results": {"notes": ["Part of Si 3p lies far down, among the s bands, which pull its lower mark down to −12.8 eV, and can pull its centre too, which comes out at −6.48 eV, so neither is given as a value.", "The highest energy at which K 3p holds most of the states is −12.60 eV, and the next band begins 0.15 eV above that."]}, "run_times": {"this_property": ["Our DFT code, r²SCAN+rVV10 single point with density of states (14 atoms, 5×5×5 k-mesh, 10×10×10 k-mesh for the density of states): 31 s on 16 vCPUs (AMD EPYC)."]}}